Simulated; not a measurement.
{"formula": "HfNb3O6", "space_group": "R-3", "property": "lattice thermal conductivity", "of": {"temperature_K": 600}, "method": {"name": "the phonons' Boltzmann equation with three-phonon, four-phonon and isotope scattering, and wave-like tunnelling between branches, on forces from r²SCAN", "program": "The DFT code, phono3py 4.13 and FourPhonon 1.3, with our own scripts for the force constants", "known_error": "In our test of r²SCAN near 300 K on 44 crystals that are bonded in three dimensions, it lay typically 13% above single crystals' measured values and 50% above polycrystals', and one in ten was off by a factor of 2."}, "notes": ["The crystal is taken as perfectly ordered, and any mixing of its elements on one kind of site, as in a solid solution, would usually lower the conductivity, and greatly if their masses differ widely.", "The conductivity is a mean over directions, for the perfect lattice as it is at 0 K, whether or not that survives to this temperature.", "The force constants were fitted to the forces in 70 randomly displaced supercells, with Born charges found by perturbation theory with r²SCAN.", "The strongest bonds set the cubic forces' share, which says little of a loosely held atom.", "The carriers' medians are weighted by the heat that each mode carries, and that of the free path needn't be the product of the other two. These medians follow whichever modes still carry the heat, so more scattering can raise them.", "Branches are counted from the lowest at each wavevector.", "The phonons' mesh has 441 wavevectors, and a listed mode's share of the heat is that of all its equivalent wavevectors together. The modes nearest Γ also stand for the longer waves that the mesh misses, so their shares, and those of the lowest frequencies, depend on the mesh.", "Tunnelling between branches is in the conductivity, and is left out of the shares of the heat and of the medians.", "The grains' walls are taken to scatter every phonon. The values by axis within one grain have the bulk crystal's tunnelling.", "An element's sites are numbered in the order in which the structure lists them.", "Wavevectors q are in the reciprocal axes of the conventional cell.", "The values leave out spin–orbit coupling.", "The remaining notes are on the crystal's structure and ground state.", "The gap in r²SCAN is typically 20 to 30% too narrow, by our tests."], "values": {"conductivity_W_per_m_K": 6.0, "conductivity_by_axis_W_per_m_K": {"a": 5.8, "b": 5.8, "c": 6.5}, "isotopically_pure_conductivity_W_per_m_K": 6.0, "conductivity_in_100_nm_grains_W_per_m_K": 3.5, "conductivity_by_axis_within_one_100_nm_grain_W_per_m_K": {"a": 3.4, "b": 3.4, "c": 3.7}, "frequency_below_which_heat_is_carried_in_100_nm_grains_cm-1": {"50%": 67, "90%": 157}, "percent_of_heat_by_the_lowest_three_branches_in_100_nm_grains": 84, "lattice_thermal_diffusivity_mm2_per_s": 2.2, "isochoric_heat_capacity_MJ_per_m3_K": 2.76, "heat_carriers": {"median_free_path_nm": 60, "median_speed_km_per_s": 3.3, "median_lifetime_ps": 16, "percent_of_heat_capacity_that_carries_half_the_heat": 0.44}, "frequency_below_which_heat_is_carried_cm-1": {"50%": 49, "90%": 107}, "percent_of_heat_by_frequency_cm-1": {"0 to 20": 8, "20 to 40": 23, "40 to 60": 30, "60 to 80": 17, "80 to 100": 10, "100 to 120": 3, "120 to 140": 1, "140 to 160": 1, "160 to 180": 1, "over 180": 4}, "percent_of_heat_by_branch": {"1": 40, "2": 27, "3": 23, "4": 1, "5": 1, "6": 1, "7 to 60": 7}, "modes_that_carry_the_most_heat": [{"branch": 1, "at": "q = (1/7, 0, 0)", "equivalent_wavevectors": 6, "frequency_cm-1": 19, "speed_km_per_s": 3.4, "lifetime_ps": 110, "percent_of_heat": 7.9}, {"branch": 3, "at": "q = (1/7, 0, 0)", "equivalent_wavevectors": 6, "frequency_cm-1": 41, "speed_km_per_s": 6.2, "lifetime_ps": 32, "percent_of_heat": 7.1}, {"branch": 1, "at": "q = (0, 1/7, 1/3)", "equivalent_wavevectors": 6, "frequency_cm-1": 31, "speed_km_per_s": 3.2, "lifetime_ps": 76, "percent_of_heat": 4.5}, {"branch": 2, "at": "q = (1/7, 0, 1/3)", "equivalent_wavevectors": 6, "frequency_cm-1": 33, "speed_km_per_s": 3.6, "lifetime_ps": 54, "percent_of_heat": 4.0}, {"branch": 2, "at": "q = (1/7, 0, 0)", "equivalent_wavevectors": 6, "frequency_cm-1": 25, "speed_km_per_s": 4.1, "lifetime_ps": 34, "percent_of_heat": 3.4}, {"branch": 1, "at": "q = (1/7, 0, 1/3)", "equivalent_wavevectors": 6, "frequency_cm-1": 29, "speed_km_per_s": 3.0, "lifetime_ps": 60, "percent_of_heat": 3.1}, {"branch": 3, "at": "q = (0, 0, 1/3)", "equivalent_wavevectors": 2, "frequency_cm-1": 44, "speed_km_per_s": 5.5, "lifetime_ps": 39, "percent_of_heat": 3.0}, {"branch": 3, "at": "q = (0, 1/7, 1/3)", "equivalent_wavevectors": 6, "frequency_cm-1": 59, "speed_km_per_s": 5.5, "lifetime_ps": 14, "percent_of_heat": 2.5}], "heat_capacity_weighted_anharmonic_linewidth_percent_of_frequency": 2.2, "cubic_forces_at_classical_thermal_displacements_percent_of_harmonic": 17, "four_phonon_percent_of_heat_carrying_phonons_scattering": 5, "tunnelling_percent_of_conductivity": 6}, "structure": {"cell": {"a": 8.152, "c": 14.552}, "sites": [["Hf", "6c", 0, 0, 0.2246], ["Nb", "18f", 0.0212, 0.2101, 0.4226], ["O", "18f", 0.0223, 0.2041, 0.6726], ["O", "18f", 0.0818, 0.5043, 0.8306]], "relaxed_in": "r²SCAN", "starting_structure": "a guess, made by putting other elements into another crystal's structure, and relaxing or resizing it with learned potentials"}, "ground_state": {"method": "r²SCAN", "program": "dft", "energy_above_hull_meV_per_atom": 0, "magnetic_order": "none"}, "notes_on_the_results": {"notes": ["The conductivity would be 5% higher without four-phonon scattering, and unchanged in the relaxation-time approximation.", "Our own correction for the longest sound waves, which phono3py's mesh samples poorly, gives 16% of the conductivity.", "Tunnelling isn't calculated again for the mean values without four-phonon scattering, with one isotope of each element and in grains, but is held at 0.34 W/(m K).", "By the fitted force constants, the lowest optical mode at Γ is 120 cm⁻¹, with 48% of its kinetic energy on Hf, 36% on Nb and 16% on O (13% on O2); and the lowest mode of the waves that double the cell, at q = (1/2, 0, 1/2), is 52 cm⁻¹, moving the atoms mostly perpendicular to c, with 51% of its kinetic energy on Nb, 35% on Hf and 14% on O.", "A separate calculation of its harmonic spectrum, by frozen waves, found no imaginary mode at its own wavevectors."]}, "run_times": {"this_property": ["Drawing of randomly displaced supercells: 3 s on 4 vCPUs (Intel Xeon).", "r²SCAN single point, 74 runs: from 12 s (80 atoms, 4 k-points) to 85 s (100 atoms, 18 k-points) on 16 vCPUs (AMD EPYC), summing to 35 min.", "r²SCAN DFPT permittivity and Born charges with their ground state (20 atoms, 80 k-points, further k-points of its own for the field's response): 38 s on 16 vCPUs (AMD EPYC).", "phono3py and FourPhonon, phonon Boltzmann transport with three-phonon scattering and randomly sampled four-phonon processes, after a fit of force constants to given forces (20 atoms, 441 three-phonon q-points): 4.9 min on 16 vCPUs (Intel Xeon).", "Together these used 11 vCPU-hours."]}}